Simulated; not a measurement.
{"series": "Diffusion of the host's own atoms along the (11-22)[1-100] symmetric tilt boundary of metals", "what_changes": "the host", "about": "These values are gathered from the members' own records, and the series may have further members that aren't given here. A pair of members is compared in the methods that have both. The methods disagree on it if two put it in opposite orders, each by more than any stated margin, and it's otherwise too close to tell if one is within that margin. Signs are counted likewise. A percentage is null where the mean size is within the margin. Agreement between methods doesn't show that they're right.", "quantities": [{"quantity": "activation energy in the easiest direction, in eV", "methods_and_checks": [{"for": ["Co (hcp)"], "about": "Each activation energy counts from the lowest state in its own cell, so a boundary that binds the mover can have a higher one than the crystal and still carry more. H, B, C, N and O were made to travel only as interstitials. This sort missed its lab check, of activation energies in metals. Differences between guests in one metal were off by 0.41 eV, or 148% of their measured size. Differences between metals' self-diffusion were off by 0.50 eV, or 54% of their measured size. Most guests' measurements are of the triple product, which includes segregation, and were compared with the route's top over the guest in the perfect crystal. The median of three of our higher-energy boundaries stood for a polycrystal. Each was taken in its easiest direction, though a real polycrystal needs the harder ones too."}, {"for": ["Ru (hcp)"], "about": "r²SCAN forms and saddles in the DFT code, from a learned potential's search, with the other methods as single points on those structures, scaled to their own lattices. They're at 0 K, with one defect in a small periodic cell. Each activation energy counts from the lowest state in its own cell, so a boundary that binds the mover can have a higher one than the crystal and still carry more. H, B, C, N and O were made to travel only as interstitials. This sort missed its lab check, of activation energies in metals. Differences between guests in one metal were off by 0.41 eV, or 148% of their measured size. Differences between metals' self-diffusion were off by 0.50 eV, or 54% of their measured size. Most guests' measurements are of the triple product, which includes segregation, and were compared with the route's top over the guest in the perfect crystal. The median of three of our higher-energy boundaries stood for a polycrystal. Each was taken in its easiest direction, though a real polycrystal needs the harder ones too."}], "members": [{"member": "Co (hcp)"}, {"member": "Ru (hcp)", "r²SCAN": 3.41, "PBEsol": 3.64, "RPBE": 3.18}]}, {"quantity": "activation energy in the easiest direction less the perfect crystal's, in eV", "methods_and_checks": [{"for": ["Co (hcp)"], "about": "Each activation energy counts from the lowest state in its own cell, so a boundary that binds the mover can have a higher one than the crystal and still carry more. H, B, C, N and O were made to travel only as interstitials. This sort missed its lab check, of activation energies in metals. Differences between guests in one metal were off by 0.41 eV, or 148% of their measured size. Differences between metals' self-diffusion were off by 0.50 eV, or 54% of their measured size. Most guests' measurements are of the triple product, which includes segregation, and were compared with the route's top over the guest in the perfect crystal. The median of three of our higher-energy boundaries stood for a polycrystal. Each was taken in its easiest direction, though a real polycrystal needs the harder ones too."}, {"for": ["Ru (hcp)"], "about": "r²SCAN forms and saddles in the DFT code, from a learned potential's search, with the other methods as single points on those structures, scaled to their own lattices. They're at 0 K, with one defect in a small periodic cell. Each activation energy counts from the lowest state in its own cell, so a boundary that binds the mover can have a higher one than the crystal and still carry more. H, B, C, N and O were made to travel only as interstitials. This sort missed its lab check, of activation energies in metals. Differences between guests in one metal were off by 0.41 eV, or 148% of their measured size. Differences between metals' self-diffusion were off by 0.50 eV, or 54% of their measured size. Most guests' measurements are of the triple product, which includes segregation, and were compared with the route's top over the guest in the perfect crystal. The median of three of our higher-energy boundaries stood for a polycrystal. Each was taken in its easiest direction, though a real polycrystal needs the harder ones too."}], "members": [{"member": "Co (hcp)"}, {"member": "Ru (hcp)", "r²SCAN": -1.86, "PBEsol": -1.93, "RPBE": -1.73}]}]}